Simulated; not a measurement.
{"formula": "Sc3Pd2Ag", "space_group": "P4/mmm", "property": "Bader charges", "method": {"name": "r²SCAN, with Bader's analysis of the density", "program": "our DFT code", "known_error": "In our tests on over 100 crystals, our DFT code's and VASP's mean charges of an element differed by 0.01 e in the median, and by about 0.3 e at most, in perchlorates, where our DFT code's match a calculation with all the electrons."}, "notes": ["A Bader charge is not an oxidation state: in a salt it's usually smaller, and in an alloy it also counts how the atoms share the space.", "Our own script averages the atoms' charges, and gives any maximum of the density on a bond between two like atoms of a non-metal or metalloid to those atoms.", "Electrons between the atoms, as in an electride, count as an atom's unless the density has a maximum there."], "structure": {"cell": {"a": 3.312, "c": 10.136}, "sites": [["Sc", "1a", 0, 0, 0], ["Sc", "2g", 0, 0, 0.3219], ["Pd", "2h", 0.5, 0.5, 0.1616], ["Ag", "1d", 0.5, 0.5, 0.5]], "relaxed_in": "r²SCAN", "starting_structure": "a guess, made by putting other elements into another crystal's structure, and relaxing or resizing it with learned potentials"}, "values": {"mean_charges_e": {"Sc": 1.58, "Pd": -1.68, "Ag": -1.38}, "mean_basin_volumes_Å3": {"Sc": 11.3, "Pd": 25.5, "Ag": 26.3}}, "ground_state": {"method": "r²SCAN", "program": "our DFT code", "energy_above_hull_meV_per_atom": 0, "magnetic_order": "none"}, "run_times": {"this_property": ["Our DFT code, r²SCAN single point with Bader charges (6 atoms, 768 k-points): 16 s on 4 vCPUs (AMD EPYC)."]}}